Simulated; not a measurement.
{"series": "Wet etching by OH⁻, with 3 further water molecules: SiF₃ bound to a substituted Si", "what_changes": "the group that leaves", "about": "These values are gathered from the members' own records, and the series may have further members that aren't given here. A pair of members is compared in the methods that have both. The methods disagree on it if two put it in opposite orders, each by more than any stated margin, and it's otherwise too close to tell if one is within that margin. Signs are counted likewise. A percentage is null where the mean size is within the margin. Agreement between methods doesn't show that they're right.", "quantities": [{"quantity": "the free-energy barrier at 25 °C, in kJ/mol, as the largest rise from the separate reactants, their complex or an intermediate", "methods_and_checks": ["Each cluster is a free molecule, whose name gives the bond that breaks after a dash, or as atoms 1 and 2 of its SMILES, and one step's rate isn't a film's etch rate. The functionals' values are def2-TZVPD single points by PySCF 2.15.1, in SMD water unless another continuum is named, on B3LYP-D4's structures, which a learned potential proposed, and with B3LYP-D4's vibrations. Any CCSD(T) is Psi4 1.11's DLPNO, with MP2's correction to the basis limit and ωB97M-V's solvation. The separate reactants are the cluster alone, and the etchant with its waters, each at 1 mol/L but for water, which is pure. Every method's barrier is along the path whose top is the lowest found by ωB97M-V, though it may start from a minimum beside that path, and every method's highest free energy is on that same path, which needn't be the lowest by the other methods. These calculations missed their check against measurements. ωB97M-V's barriers are 13 kJ/mol (17%) off on average for molecules in water, and order 49 of 53 clearly different pairs rightly, but its differences are about as far off as the measured ones are large. Against films' etch rates it's 27 kJ/mol (30%) off for Si, Ge and their compounds, and 44 (54%) too low for metals' oxides. It orders only 24 of 35 clear pairs of films rightly, and wrongly makes nitride faster than silica in dilute HF, and Ge slower than Si in H₂O₂.", "Water's own path also runs in such a bath, so a barrier above water's doesn't mean that this etchant slows the step."], "members": [{"member": "SiF₃–SiH₃", "note": "Associative.", "ωB97M-V": 72.4, "PBE0-D3(BJ)": 71.6, "r²SCAN-D4": 68.3, "LC-ωPBE-D3(BJ)": 91.6, "CCSD(T)": 76.0, "ωB97M-V in C-PCM": 67.6}, {"member": "SiF₃–SiH₂OH", "note": "Associative.", "ωB97M-V": 94.7, "PBE0-D3(BJ)": 103.6, "r²SCAN-D4": 100.9, "LC-ωPBE-D3(BJ)": 112.6, "CCSD(T)": 108.7, "ωB97M-V in C-PCM": 90.8}, {"member": "SiF₃–Si(OH)₃", "note": "Associative. Its record lists a doubt.", "ωB97M-V": 88.3, "PBE0-D3(BJ)": 93.1, "r²SCAN-D4": 95.6, "LC-ωPBE-D3(BJ)": 110.7, "ωB97M-V in C-PCM": 86.2}, {"member": "SiF₃–SiH₂F", "note": "Associative.", "ωB97M-V": 76.4, "PBE0-D3(BJ)": 79.0, "r²SCAN-D4": 76.9, "LC-ωPBE-D3(BJ)": 95.7, "CCSD(T)": 82.4, "ωB97M-V in C-PCM": 75.5}, {"member": "SiF₃–SiF₃", "note": "Associative. Its record lists a doubt.", "ωB97M-V": 35.5, "PBE0-D3(BJ)": 47.3, "r²SCAN-D4": 49.1, "LC-ωPBE-D3(BJ)": 58.6, "ωB97M-V in C-PCM": 45.7}, {"member": "SiF₃–SiH₂CH₃", "note": "Associative.", "ωB97M-V": 96.3, "PBE0-D3(BJ)": 94.4, "r²SCAN-D4": 90.0, "LC-ωPBE-D3(BJ)": 115.5, "CCSD(T)": 97.7, "ωB97M-V in C-PCM": 90.2}, {"member": "SiF₃–SiH₂BH₃⁻", "note": "Associative. Its record lists a doubt.", "ωB97M-V": 124.8, "PBE0-D3(BJ)": 118.2, "r²SCAN-D4": 115.3, "LC-ωPBE-D3(BJ)": 139.7, "CCSD(T)": 122.6, "ωB97M-V in C-PCM": 124.2}, {"member": "SiF₃–SiH₂PH₂", "note": "Associative.", "ωB97M-V": 68.5, "PBE0-D3(BJ)": 67.3, "r²SCAN-D4": 64.9, "LC-ωPBE-D3(BJ)": 85.5, "CCSD(T)": 70.1, "ωB97M-V in C-PCM": 63.6}], "agreement": {"margin": 4.0, "all methods": {"on_each_member's_sign": {"agree": 8, "disagree": 0}, "on_each_pair's_order": {"agree": 23, "disagree": 1, "too_close_to_tell": 4}}, "PBE0-D3(BJ) against ωB97M-V": {"on_each_member's_sign": {"agree": 8, "disagree": 0}, "on_each_pair's_order": {"agree": 24, "disagree": 0, "too_close_to_tell": 4}, "mean_difference": 2.2, "mean_absolute_difference_as_percent_of_the_mean_size": 5.9, "mean_absolute_difference_in_changes_between_members_as_percent_of_their_mean_size": 24.2}, "r²SCAN-D4 against ωB97M-V": {"on_each_member's_sign": {"agree": 8, "disagree": 0}, "on_each_pair's_order": {"agree": 24, "disagree": 1, "too_close_to_tell": 3}, "mean_difference": 0.513, "mean_absolute_difference_as_percent_of_the_mean_size": 7.8, "mean_absolute_difference_in_changes_between_members_as_percent_of_their_mean_size": 31.4}, "LC-ωPBE-D3(BJ) against ωB97M-V": {"on_each_member's_sign": {"agree": 8, "disagree": 0}, "on_each_pair's_order": {"agree": 24, "disagree": 0, "too_close_to_tell": 4}, "mean_difference": 19.1, "mean_absolute_difference_as_percent_of_the_mean_size": 23.3, "mean_absolute_difference_in_changes_between_members_as_percent_of_their_mean_size": 10.5}, "ωB97M-V in C-PCM against ωB97M-V": {"on_each_member's_sign": {"agree": 8, "disagree": 0}, "on_each_pair's_order": {"agree": 24, "disagree": 0, "too_close_to_tell": 4}, "mean_difference": -1.64, "mean_absolute_difference_as_percent_of_the_mean_size": 5.1, "mean_absolute_difference_in_changes_between_members_as_percent_of_their_mean_size": 17.7}, "CCSD(T) against ωB97M-V": {"on_each_member's_sign": {"agree": 6, "disagree": 0}, "on_each_pair's_order": {"agree": 12, "disagree": 0, "too_close_to_tell": 3}, "mean_difference": 4.07, "mean_absolute_difference_as_percent_of_the_mean_size": 5.4, "mean_absolute_difference_in_changes_between_members_as_percent_of_their_mean_size": 26.1}}}, {"quantity": "the path's highest free energy above the separate reactants at 25 °C, in kJ/mol", "methods_and_checks": ["Each cluster is a free molecule, whose name gives the bond that breaks after a dash, or as atoms 1 and 2 of its SMILES, and one step's rate isn't a film's etch rate. The functionals' values are def2-TZVPD single points by PySCF 2.15.1, in SMD water unless another continuum is named, on B3LYP-D4's structures, which a learned potential proposed, and with B3LYP-D4's vibrations. Any CCSD(T) is Psi4 1.11's DLPNO, with MP2's correction to the basis limit and ωB97M-V's solvation. The separate reactants are the cluster alone, and the etchant with its waters, each at 1 mol/L but for water, which is pure. Every method's barrier is along the path whose top is the lowest found by ωB97M-V, though it may start from a minimum beside that path, and every method's highest free energy is on that same path, which needn't be the lowest by the other methods. These calculations missed their check against measurements. ωB97M-V's barriers are 13 kJ/mol (17%) off on average for molecules in water, and order 49 of 53 clearly different pairs rightly, but its differences are about as far off as the measured ones are large. Against films' etch rates it's 27 kJ/mol (30%) off for Si, Ge and their compounds, and 44 (54%) too low for metals' oxides. It orders only 24 of 35 clear pairs of films rightly, and wrongly makes nitride faster than silica in dilute HF, and Ge slower than Si in H₂O₂.", "Water's own path also runs in such a bath, so a barrier above water's doesn't mean that this etchant slows the step."], "members": [{"member": "SiF₃–SiH₃", "ωB97M-V": 41.1, "PBE0-D3(BJ)": 43.8, "r²SCAN-D4": 37.4, "LC-ωPBE-D3(BJ)": 45.7, "CCSD(T)": 45.8, "ωB97M-V in C-PCM": 44.5}, {"member": "SiF₃–SiH₂OH", "ωB97M-V": 14.3, "PBE0-D3(BJ)": 29.9, "r²SCAN-D4": 22.2, "LC-ωPBE-D3(BJ)": 37.0, "CCSD(T)": 34.7, "ωB97M-V in C-PCM": 5.4}, {"member": "SiF₃–Si(OH)₃", "ωB97M-V": 9.7, "PBE0-D3(BJ)": 21.3, "r²SCAN-D4": 19.8, "LC-ωPBE-D3(BJ)": 37.0, "ωB97M-V in C-PCM": 2.5}, {"member": "SiF₃–SiH₂F", "ωB97M-V": 25.3, "PBE0-D3(BJ)": 34.1, "r²SCAN-D4": 28.0, "LC-ωPBE-D3(BJ)": 30.9, "CCSD(T)": 32.2, "ωB97M-V in C-PCM": 36.4}, {"member": "SiF₃–SiF₃", "ωB97M-V": 35.5, "PBE0-D3(BJ)": 47.3, "r²SCAN-D4": 36.6, "LC-ωPBE-D3(BJ)": 46.2, "ωB97M-V in C-PCM": 45.7}, {"member": "SiF₃–SiH₂CH₃", "ωB97M-V": 36.3, "PBE0-D3(BJ)": 40.3, "r²SCAN-D4": 31.3, "LC-ωPBE-D3(BJ)": 55.8, "CCSD(T)": 44.2, "ωB97M-V in C-PCM": 35.8}, {"member": "SiF₃–SiH₂BH₃⁻", "ωB97M-V": 93.5, "PBE0-D3(BJ)": 94.5, "r²SCAN-D4": 86.4, "LC-ωPBE-D3(BJ)": 111.3, "CCSD(T)": 94.8, "ωB97M-V in C-PCM": 96.4}, {"member": "SiF₃–SiH₂PH₂", "ωB97M-V": 39.3, "PBE0-D3(BJ)": 44.8, "r²SCAN-D4": 36.3, "LC-ωPBE-D3(BJ)": 44.2, "CCSD(T)": 47.5, "ωB97M-V in C-PCM": 41.5}], "agreement": {"margin": 4.0, "all methods": {"on_each_member's_sign": {"agree": 7, "disagree": 0, "too_close_to_tell": 1}, "on_each_pair's_order": {"agree": 18, "disagree": 5, "too_close_to_tell": 5}}, "PBE0-D3(BJ) against ωB97M-V": {"on_each_member's_sign": {"agree": 8, "disagree": 0}, "on_each_pair's_order": {"agree": 22, "disagree": 0, "too_close_to_tell": 6}, "mean_difference": 7.62, "mean_absolute_difference_as_percent_of_the_mean_size": 20.7, "mean_absolute_difference_in_changes_between_members_as_percent_of_their_mean_size": 22.8}, "r²SCAN-D4 against ωB97M-V": {"on_each_member's_sign": {"agree": 8, "disagree": 0}, "on_each_pair's_order": {"agree": 21, "disagree": 0, "too_close_to_tell": 7}, "mean_difference": 0.375, "mean_absolute_difference_as_percent_of_the_mean_size": 13.8, "mean_absolute_difference_in_changes_between_members_as_percent_of_their_mean_size": 27.3}, "LC-ωPBE-D3(BJ) against ωB97M-V": {"on_each_member's_sign": {"agree": 8, "disagree": 0}, "on_each_pair's_order": {"agree": 19, "disagree": 3, "too_close_to_tell": 6}, "mean_difference": 14.1, "mean_absolute_difference_as_percent_of_the_mean_size": 38.3, "mean_absolute_difference_in_changes_between_members_as_percent_of_their_mean_size": 38.9}, "ωB97M-V in C-PCM against ωB97M-V": {"on_each_member's_sign": {"agree": 7, "disagree": 0, "too_close_to_tell": 1}, "on_each_pair's_order": {"agree": 21, "disagree": 0, "too_close_to_tell": 7}, "mean_difference": 1.65, "mean_absolute_difference_as_percent_of_the_mean_size": 15.7, "mean_absolute_difference_in_changes_between_members_as_percent_of_their_mean_size": 31.4}, "CCSD(T) against ωB97M-V": {"on_each_member's_sign": {"agree": 6, "disagree": 0}, "on_each_pair's_order": {"agree": 11, "disagree": 0, "too_close_to_tell": 4}, "mean_difference": 8.23, "mean_absolute_difference_as_percent_of_the_mean_size": 19.8, "mean_absolute_difference_in_changes_between_members_as_percent_of_their_mean_size": 24.0}}}]}